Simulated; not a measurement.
{"material": "P6₃/mmc CuScO₂(11-20) on P-31m BaSb₂O₆(10-12)", "family": "junctions of semiconductors and insulators", "design": {"substrate": "BaSb2O6", "film": "CuScO2", "fit": 1}, "method": "One abrupt interface between two stoichiometric slabs in vacuum, at 0 K, with the film strained to the substrate. Indices are on the axes of each space group's standard setting. Each crystal was relaxed beforehand in r²SCAN+rVV10 in VASP. The learned potential PET-MAD ranked its faces and endings, and with D3 chose the arrangement, and but for magnetic metals and some other magnets set the film's thinning and inner displacements and each slab's far face, which DFT holds as they are. r²SCAN+rVV10 in our DFT code (PAW, 480 eV, dipole correction) relaxed up to 6 Å on each side of the interface, and the same atoms of each slab alone, for up to three pairs of endings. The values are those of the pair with the highest work of separation less the cost of its two cuts, which is the potential's less what the bare slabs gain in DFT. Band edges are those of the unstrained bulk crystals in HSE06, plus any spin–orbit shift from r²SCAN in VASP, lined up by the atoms' potentials in each slab's middle, and followed to the interface along any field there.", "check_against_measurements": {"summary": "The valence offsets were compared with published measurements on 103 pairs, whatever face was measured, and the conduction offsets on 40, many of them derived from measured gaps. They were 0.91 and 0.93 eV off (root mean square). Half of the valence offsets were within 0.38 eV, but 19 missed by over 1 eV, and the worst by 3.9 eV. Sorted afterwards, those with a face that is said to be made neutral by a partly filled plane, or with a warning of a field, did no better than predicting no change, and those with a gap of over 6 eV were about 1.2 eV off. The work and the dipole are unchecked. About a fifth of the library was added after this comparison: most of its magnets, ordered alloys and semimetals, every crystal of over 24 atoms, and those with Pr, Nd or a noble gas.", "properties": {"valence offset": {"bar": "missed, with a mean error in a change of 0.92 eV, against a bar of 0.35 and 1.76 for predicting no change", "least_change_taken_as_resolved": "0.95 eV"}, "conduction offset": {"bar": "missed, with a mean error in a change of 0.70 eV, against a bar of 0.35 and 1.42 for predicting no change", "least_change_taken_as_resolved": "0.95 eV"}}}, "warnings": ["Nothing tests how far the two crystals would react in time, or whether this interface could be grown. Other faces, endings or oxygen contents can give very different values."], "substrate": {"formula": "BaSb2O6", "space_group": "P-31m", "lattice_lengths_A": [5.313, 5.313, 5.758], "face": "(10-12)", "cells_in_the_ending": 1, "outer_planes_before_relaxing": "SbO, O at 0.4 Å, BaO₂ at 1.0 Å, SbO at 1.6 Å", "on_the_relaxed_bare_face": "each element's outermost atom lies at a depth of 0.0 Å for O, 0.8 Å for Sb and 1.3 Å for Ba", "hse06_gap_eV": 4.87, "r2scan_rvv10_gap_without_spin_orbit_coupling_eV": 3.77, "spin_orbit_coupling_included": true, "bare_ionisation_energy_eV": 8.6, "bare_electron_affinity_eV": 3.73}, "film": {"formula": "CuScO2", "space_group": "P6_3/mmc", "lattice_lengths_A": [3.212, 3.212, 11.378], "face": "(11-20)", "cells_in_the_ending": 1, "outer_planes_before_relaxing": "Cu₂Sc₂O₄, Cu₂Sc₂O₄ at 1.6 Å", "on_the_relaxed_bare_face": "each element's outermost atom lies at a depth of 0.0 Å for O, 0.1 Å for Cu and 0.2 Å for Sc", "note": "The lattice lengths are the unstrained crystal's, and the bare levels the strained film's.", "hse06_gap_eV": 3.65, "r2scan_rvv10_gap_without_spin_orbit_coupling_eV": 2.55, "spin_orbit_coupling_included": true, "bare_ionisation_energy_eV": 5.06, "bare_electron_affinity_eV": 1.4}, "fit": "1 cell of CuScO₂(11-20) on 1 of BaSb₂O₆(10-12), with [1-100] along [1-210], in 57.7 Å² and 168 atoms; the film is strained by −4.5% and −4.6% in the plane and +4.2% along its normal", "values": {"valence_offset_eV": 3.2, "conduction_offset_eV": 1.99, "work_of_separation_J_per_m2": 1.46, "shortest_distance_across_A": 1.94, "interface_dipole_eV": -0.34, "alignment": "staggered (type II), with the lower conduction edge in BaSb₂O₆ and the higher valence edge in CuScO₂"}, "standard_errors": {}, "definitions": {"valence_offset_eV": "The film's valence edge less the substrate's.", "conduction_offset_eV": "The film's conduction edge less the substrate's.", "work_of_separation_J_per_m2": "The energy to part the interface into two relaxed slabs, with the film still strained.", "shortest_distance_across_A": "The shortest distance between an atom of the substrate and one of the film.", "interface_dipole_eV": "How far joining raises the film's levels against the substrate's, from where a common vacuum level puts them."}, "search": ["the learned potential PET-MAD, with D3's dispersion, relaxed 32 placings, and has a work of separation of 1.58 J/m² for this one", "BaSb₂O₆ ends, before relaxing and in one cell of its face, in SbO, O at 0.4 Å, BaO₂ at 1.0 Å, SbO at 1.6 Å", "CuScO₂ ends, before relaxing and in one cell of its face, in Cu₂Sc₂O₄, Cu₂Sc₂O₄ at 1.6 Å"], "other_endings": [], "bonding": "shortest distance across 1.94 Å (O–Sb, the film's atom first); contacts within 1.17 times their covalent radii and 0.7 Å of both atoms' shortest: O–Sb 1.7 per nm² at 1.94 Å, Sc–O 6.9 per nm² at 2.15–2.36 Å, O–Ba 3.5 per nm² at 2.78–2.88 Å, Cu–Ba 1.7 per nm² at 3.14 Å", "structure": {"cell_A": [[5.313, 0.0, 0.0], [0.0, 10.856, 0.0], [0.0, 0.0, 51.84]], "symbols": "O Sb O O Ba O O Sb O O Sb O O Ba O O Sb O O Sb O O Ba O O Sb O O Sb O O Ba O O Sb O O Sb O O Ba O O Sb O O Sb O O Ba O O Sb O O Sb O O Ba O O Sb O O Sb O O Ba O O Sb O Cu Cu Sc Sc O O O O Cu Cu Sc Sc O O O O Cu Cu Sc Sc O O O O Cu Cu Sc Sc O O O O Cu Cu Sc Sc O O O O Cu Cu Sc Sc O O O O Cu Cu Sc Sc O O O O Cu Cu Sc Sc O O O O Cu Cu Sc Sc O O O O Cu Cu Sc Sc O O O O Cu Cu Sc Sc O O O O Cu Cu Sc Sc O O O O", "substrate_atoms": 72, "positions_from_the_learned_potential_A": [[2.03, 0.11, 6.8], [2.52, 9.16, 7.35], [3.59, 7.87, 6.57], [4.27, 1.93, 7.6], [2.63, 5.61, 7.85], [1.2, 8.1, 8.12], [1.65, 2.9, 8.17], [2.66, 1.18, 8.43], [3.31, 10.13, 8.86], [4.7, 4.42, 9.12], [5.3, 2.48, 9.2], [1.02, 0.79, 9.5], [1.66, 5.81, 10.16], [0.09, 9.24, 10.21], [3.66, 1.75, 10.09], [4.28, 6.74, 10.69], [5.31, 5.03, 10.95], [0.61, 3.16, 11.01], [2.04, 8.22, 11.66], [2.66, 6.33, 11.8], [3.68, 4.64, 12.04], [4.29, 9.73, 12.58], [2.66, 2.21, 12.6], [1.02, 5.54, 12.61], [1.64, 10.63, 13.15], [2.66, 8.94, 13.41], [3.27, 7.04, 13.55], [4.7, 1.28, 14.09], [0.0, 10.24, 14.22], [1.02, 8.54, 14.48], [1.64, 2.77, 15.03], [0.0, 6.11, 15.04], [3.68, 9.44, 15.05], [4.29, 3.68, 15.59], [5.31, 1.98, 15.85], [0.61, 0.09, 15.99], [2.04, 5.18, 16.53], [2.66, 3.28, 16.66], [3.68, 1.59, 16.93], [4.29, 6.68, 17.47], [2.66, 10.01, 17.48], [1.02, 2.49, 17.49], [1.64, 7.58, 18.03], [2.66, 5.88, 18.29], [3.27, 3.99, 18.43], [4.7, 9.08, 18.97], [0.0, 7.18, 19.11], [1.02, 5.49, 19.37], [1.64, 10.58, 19.91], [0.0, 3.05, 19.92], [3.68, 6.39, 19.93], [4.3, 0.63, 20.5], [5.31, 9.78, 20.73], [0.6, 7.89, 20.89], [2.04, 2.11, 21.36], [2.66, 0.21, 21.55], [3.68, 9.39, 21.83], [4.27, 3.67, 22.32], [2.66, 6.98, 22.33], [1.02, 10.3, 22.4], [1.56, 4.54, 22.8], [2.62, 2.87, 23.08], [3.25, 0.98, 23.33], [4.72, 6.07, 23.81], [5.28, 4.15, 23.96], [1.01, 2.48, 24.23], [1.96, 7.39, 25.07], [0.04, 0.07, 24.83], [3.55, 3.44, 24.75], [4.38, 8.5, 25.22], [0.18, 6.92, 25.38], [0.79, 4.9, 25.63], [3.75, 0.05, 45.14], [1.9, 5.48, 45.14], [0.16, 2.77, 45.11], [0.16, 8.19, 45.11], [3.77, 1.82, 45.26], [1.88, 3.72, 45.27], [1.88, 7.24, 45.26], [3.77, 9.15, 45.27], [1.02, 0.06, 43.57], [4.61, 5.49, 43.56], [2.82, 2.77, 43.7], [2.82, 8.21, 43.7], [1.01, 1.82, 43.59], [4.62, 3.73, 43.59], [4.63, 7.24, 43.59], [1.01, 9.16, 43.59], [3.69, 0.06, 41.95], [1.96, 5.49, 41.95], [0.16, 2.77, 41.91], [0.16, 8.2, 41.91], [3.67, 1.83, 41.95], [1.97, 3.72, 41.95], [1.97, 7.26, 41.95], [3.67, 9.15, 41.95], [1.03, 0.06, 40.28], [4.61, 5.49, 40.28], [2.82, 2.77, 40.28], [2.82, 8.2, 40.28], [1.01, 1.83, 40.28], [4.62, 3.72, 40.28], [4.62, 7.25, 40.28], [1.02, 9.15, 40.28], [3.69, 0.06, 38.61], [1.95, 5.49, 38.61], [0.16, 2.77, 38.61], [0.16, 8.2, 38.61], [3.67, 1.83, 38.61], [1.97, 3.72, 38.61], [1.97, 7.25, 38.61], [3.67, 9.15, 38.61], [1.03, 0.06, 36.93], [4.61, 5.49, 36.93], [2.82, 2.77, 36.93], [2.82, 8.2, 36.94], [1.01, 1.83, 36.93], [4.62, 3.72, 36.93], [4.62, 7.25, 36.94], [1.02, 9.15, 36.94], [3.69, 0.06, 35.26], [1.95, 5.49, 35.26], [0.16, 2.77, 35.26], [0.16, 8.2, 35.26], [3.67, 1.83, 35.26], [1.97, 3.72, 35.26], [1.97, 7.25, 35.26], [3.67, 9.15, 35.26], [1.03, 0.06, 33.59], [4.61, 5.49, 33.59], [2.82, 2.77, 33.58], [2.82, 8.2, 33.59], [1.01, 1.83, 33.58], [4.62, 3.72, 33.58], [4.62, 7.25, 33.59], [1.02, 9.15, 33.59], [3.67, 0.04, 31.93], [1.94, 5.47, 31.95], [0.09, 2.73, 31.91], [0.22, 8.19, 31.92], [3.59, 1.8, 31.97], [1.89, 3.72, 31.96], [2.04, 7.23, 31.92], [3.73, 9.13, 31.88], [1.1, 0.01, 30.29], [4.66, 5.44, 30.27], [2.68, 2.83, 30.23], [2.95, 8.08, 30.23], [0.93, 1.76, 30.33], [4.53, 3.68, 30.27], [4.78, 7.21, 30.25], [1.18, 9.1, 30.27], [3.74, 10.72, 28.77], [1.88, 5.44, 28.74], [5.25, 2.49, 28.57], [0.37, 8.25, 28.6], [3.55, 1.55, 29.03], [1.64, 3.7, 28.58], [2.12, 7.18, 28.5], [3.84, 9.01, 28.46], [1.52, 0.11, 27.61], [4.33, 5.16, 27.63], [2.2, 3.33, 26.6], [2.94, 8.16, 26.8], [1.06, 1.74, 26.95], [4.03, 3.44, 27.28], [4.76, 6.88, 27.19], [1.28, 9.23, 27.04]], "relaxed_positions_A": [[2.03, 0.11, 6.8], [2.52, 9.16, 7.35], [3.59, 7.87, 6.57], [4.27, 1.93, 7.6], [2.63, 5.61, 7.85], [1.2, 8.1, 8.12], [1.65, 2.9, 8.17], [2.66, 1.18, 8.43], [3.31, 10.13, 8.86], [4.7, 4.42, 9.12], [5.3, 2.48, 9.2], [1.02, 0.79, 9.5], [1.66, 5.81, 10.16], [0.09, 9.24, 10.21], [3.66, 1.75, 10.09], [4.28, 6.74, 10.69], [5.31, 5.03, 10.95], [0.61, 3.16, 11.01], [2.04, 8.22, 11.66], [2.66, 6.33, 11.8], [3.68, 4.64, 12.04], [4.29, 9.73, 12.58], [2.66, 2.21, 12.6], [1.02, 5.54, 12.61], [1.64, 10.63, 13.15], [2.66, 8.94, 13.41], [3.27, 7.04, 13.55], [4.7, 1.28, 14.09], [0.0, 10.24, 14.22], [1.02, 8.54, 14.48], [1.64, 2.77, 15.03], [0.0, 6.11, 15.04], [3.68, 9.44, 15.05], [4.29, 3.68, 15.59], [5.31, 1.98, 15.85], [0.61, 0.09, 15.99], [2.04, 5.18, 16.53], [2.66, 3.28, 16.66], [3.68, 1.59, 16.93], [4.29, 6.68, 17.47], [2.66, 10.01, 17.48], [1.02, 2.49, 17.49], [1.64, 7.58, 18.03], [2.66, 5.88, 18.29], [3.27, 3.99, 18.43], [4.7, 9.08, 18.97], [0.0, 7.18, 19.11], [1.02, 5.49, 19.37], [1.64, 10.58, 19.91], [0.0, 3.05, 19.92], [3.68, 6.39, 19.93], [4.3, 0.62, 20.48], [5.32, 9.78, 20.73], [0.61, 7.89, 20.87], [2.05, 2.09, 21.33], [2.67, 0.21, 21.55], [3.68, 9.38, 21.8], [4.25, 3.66, 22.28], [2.64, 7.0, 22.39], [1.03, 10.28, 22.39], [1.55, 4.52, 22.74], [2.61, 2.87, 23.05], [3.25, 0.98, 23.31], [4.73, 6.06, 23.74], [5.27, 4.15, 23.92], [0.98, 2.47, 24.15], [1.93, 7.39, 25.03], [0.09, 0.05, 24.91], [3.53, 3.46, 24.7], [4.36, 8.47, 25.13], [0.15, 6.9, 25.34], [0.77, 4.88, 25.57], [3.75, 0.02, 45.12], [1.91, 5.45, 45.12], [0.16, 2.75, 45.09], [0.17, 8.16, 45.09], [3.77, 1.79, 45.24], [1.88, 3.69, 45.24], [1.88, 7.22, 45.24], [3.78, 9.12, 45.25], [1.03, 0.03, 43.55], [4.61, 5.46, 43.54], [2.82, 2.74, 43.68], [2.83, 8.18, 43.68], [1.01, 1.79, 43.57], [4.63, 3.7, 43.57], [4.63, 7.21, 43.56], [1.02, 9.13, 43.57], [3.69, 0.03, 41.93], [1.97, 5.46, 41.93], [0.17, 2.74, 41.88], [0.17, 8.17, 41.89], [3.67, 1.8, 41.93], [1.97, 3.69, 41.93], [1.98, 7.23, 41.93], [3.68, 9.12, 41.93], [1.04, 0.03, 40.26], [4.62, 5.46, 40.26], [2.82, 2.74, 40.26], [2.82, 8.17, 40.26], [1.02, 1.8, 40.26], [4.63, 3.69, 40.26], [4.63, 7.22, 40.26], [1.02, 9.12, 40.26], [3.69, 0.03, 38.59], [1.96, 5.46, 38.59], [0.17, 2.74, 38.59], [0.17, 8.17, 38.59], [3.68, 1.8, 38.59], [1.97, 3.69, 38.59], [1.97, 7.22, 38.59], [3.68, 9.12, 38.59], [1.04, 0.03, 36.91], [4.62, 5.46, 36.91], [2.82, 2.74, 36.91], [2.82, 8.17, 36.91], [1.02, 1.8, 36.91], [4.63, 3.69, 36.91], [4.63, 7.22, 36.91], [1.02, 9.12, 36.91], [3.69, 0.03, 35.24], [1.96, 5.46, 35.24], [0.17, 2.74, 35.24], [0.17, 8.17, 35.24], [3.68, 1.8, 35.24], [1.97, 3.69, 35.24], [1.97, 7.22, 35.24], [3.68, 9.12, 35.24], [1.04, 0.03, 33.56], [4.62, 5.46, 33.56], [2.82, 2.74, 33.56], [2.82, 8.17, 33.57], [1.02, 1.8, 33.56], [4.63, 3.69, 33.56], [4.63, 7.22, 33.57], [1.02, 9.12, 33.57], [3.67, 0.0, 31.87], [1.92, 5.44, 31.9], [0.1, 2.69, 31.89], [0.22, 8.17, 31.9], [3.6, 1.77, 31.92], [1.9, 3.69, 31.93], [2.03, 7.2, 31.9], [3.72, 9.09, 31.83], [1.1, -0.02, 30.22], [4.67, 5.42, 30.19], [2.71, 2.82, 30.22], [2.94, 8.0, 30.2], [0.95, 1.73, 30.29], [4.57, 3.66, 30.24], [4.8, 7.19, 30.2], [1.2, 9.08, 30.24], [3.77, 10.71, 28.8], [1.88, 5.43, 28.67], [5.28, 2.46, 28.54], [0.37, 8.29, 28.56], [3.56, 1.54, 28.98], [1.66, 3.68, 28.56], [2.08, 7.17, 28.42], [3.81, 8.99, 28.45], [1.6, 0.12, 27.66], [4.34, 5.15, 27.6], [2.23, 3.34, 26.6], [2.92, 8.18, 26.76], [1.1, 1.73, 26.88], [4.06, 3.42, 27.24], [4.74, 6.89, 27.14], [1.27, 9.27, 26.96]], "largest_force_eV_per_A": 0.024}, "notes_on_the_results": {"warnings": ["In the slab of CuScO₂, the elements' potentials have shifted from the bulk's by amounts that differ by 0.60 eV, and their mean places its edges."]}, "run_times": ["structure search with the learned potential PET-MAD and D3 (168 atoms): 569 s on 16 vCPUs (Intel Xeon).", "r²SCAN+rVV10 potentials and edges of a bulk crystal in our DFT code, 2 runs (8 to 9 atoms): 4 to 5 s each on 16 vCPUs (AMD EPYC).", "HSE06 band edges of a bulk crystal in our DFT code, 2 runs (8 to 9 atoms): 6 to 8 s each on 16 vCPUs (AMD EPYC).", "r²SCAN+rVV10 relaxation of a slab in our DFT code, 3 runs (72 to 168 atoms): 79 to 1,260 s each on 16 vCPUs (AMD EPYC).", "r²SCAN+rVV10 single point of a slab in our DFT code, 3 runs (72 to 168 atoms): 25 to 281 s each on 16 vCPUs (AMD EPYC, Intel Xeon)."]}